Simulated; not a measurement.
{"series": "Adsorption of AlMe3 on β-Si₃N₄(0001), beyond DFT", "what_changes": "how the surface is ended", "about": "These values are gathered from the members' own records, and the series may have further members that aren't given here. A pair of members is compared in the methods that have both. The methods disagree on it if two put it in opposite orders, each by more than any stated margin, and it's otherwise too close to tell if one is within that margin. Signs are counted likewise. A percentage is null where the mean size is within the margin. Agreement between methods doesn't show that they're right.", "quantities": [{"quantity": "adsorption energy, in eV", "methods_and_checks": ["Plane-wave PAW DFT, with one adsorbate in a periodic slab's cell. A learned potential proposed the poses, r²SCAN+rVV10 relaxed the best, and the other functionals took its lowest structure, which they relaxed again on metals and left as it was elsewhere, so another form may be lower in them. Each value is for the lowest structure found in which the adsorbate stays whole, counted from the clean slab and the free adsorbate, and is negative for binding. A member that reacted in every start, or in effect in its lowest structure, is missing. Reactions weren't searched for and no barrier was calculated, so a member with no remark on a lower product may be only metastable too. Members can also differ in their cell, as each one's coverage shows, and unlike surfaces in their slab's thickness and in how fully they're ended. The methods beyond DFT are single points on r²SCAN+rVV10's structures. The RPA takes the whole slab and PBEsol's orbitals, and rSE adds renormalised single excitations. A CCSD(T)-corrected value is RPA+rSE's on the slab, or failing that r²SCAN+rVV10's, plus CCSD(T)'s difference from it on a capped cluster."], "members": [{"member": "bare β-Si₃N₄(0001)", "note": "0.7 per nm²; Al bonded to the surface's N at 1.87 Å; counted from a metastable form of the clean slab; counted from the monomer, though its vapour can be largely dimers; the search also met a lower product of a reaction, at -8.10 eV in r²SCAN+rVV10; in r²SCAN+rVV10 its class is unchecked against measurements; in CCSD(T) its class is unchecked against measurements", "CCSD(T)-corrected": -2.79, "RPA+rSE": -2.63, "RPA": -2.5, "r²SCAN+rVV10": -2.98, "rev-vdW-DF2": -2.61, "RPBE-D3": -2.38, "HSE06-D3": -3.17, "ωB97M-V": -2.86}, {"member": "β-Si₃N₄(0001) with 6.0 Cl and 6.0 NH per nm²", "note": "0.7 per nm²; Al partly bonded to the surface's Cl at 2.89 Å; counted from the monomer, though its vapour can be largely dimers; the search also met a lower product of a reaction, at -1.29 eV in r²SCAN+rVV10; in r²SCAN+rVV10 its class is unchecked against measurements; in CCSD(T) its class is unchecked against measurements", "CCSD(T)-corrected": -0.36, "RPA+rSE": -0.36, "RPA": -0.28, "r²SCAN+rVV10": -0.38, "rev-vdW-DF2": -0.35, "RPBE-D3": -0.34, "HSE06-D3": -0.46, "ωB97M-V": -0.42}, {"member": "β-Si₃N₄(0001) with 6.0 F and 6.0 NH per nm²", "note": "0.7 per nm²; Al bonded to the surface's F at 2.06 Å; counted from the monomer, though its vapour can be largely dimers; the search also met a lower product of a reaction, at -0.95 eV in r²SCAN+rVV10; in r²SCAN+rVV10 its class is unchecked against measurements; in CCSD(T) its class is unchecked against measurements", "CCSD(T)-corrected": -0.64, "RPA+rSE": -0.66, "RPA": -0.53, "r²SCAN+rVV10": -0.73, "rev-vdW-DF2": -0.59, "RPBE-D3": -0.58, "HSE06-D3": -0.76, "ωB97M-V": -0.74}, {"member": "β-Si₃N₄(0001) with 6.0 Si–H and 6.0 NH per nm²", "note": "0.7 per nm²; Al bonded to the surface's N at 2.19 Å; counted from the monomer, though its vapour can be largely dimers; in r²SCAN+rVV10 its class is unchecked against measurements; in CCSD(T) its class is unchecked against measurements", "CCSD(T)-corrected": -0.92, "RPA+rSE": -0.99, "RPA": -0.78, "r²SCAN+rVV10": -0.99, "rev-vdW-DF2": -0.87, "RPBE-D3": -0.9, "HSE06-D3": -1.1, "ωB97M-V": -1.06}, {"member": "β-Si₃N₄(0001) with 6.0 NH₂ and 6.0 NH per nm²", "note": "0.7 per nm²; Al bonded to the surface's N at 2.03 Å; counted from the monomer, though its vapour can be largely dimers; in r²SCAN+rVV10 its class is unchecked against measurements; in CCSD(T) its class is unchecked against measurements", "CCSD(T)-corrected": -1.39, "RPA+rSE": -1.4, "RPA": -1.27, "r²SCAN+rVV10": -1.48, "rev-vdW-DF2": -1.29, "RPBE-D3": -1.37, "HSE06-D3": -1.56, "ωB97M-V": -1.45}, {"member": "β-Si₃N₄(0001) with 6.0 OH and 6.0 NH per nm²", "note": "0.7 per nm²; Al bonded to the surface's O at 1.97 Å; counted from a metastable form of the clean slab; counted from the monomer, though its vapour can be largely dimers; in r²SCAN+rVV10 its class is unchecked against measurements; in CCSD(T) its class is unchecked against measurements", "CCSD(T)-corrected": -1.03, "RPA+rSE": -1.05, "RPA": -0.95, "r²SCAN+rVV10": -1.18, "rev-vdW-DF2": -0.98, "RPBE-D3": -0.94, "HSE06-D3": -1.2, "ωB97M-V": -1.18}], "agreement": {"margin": 0.05, "all methods": {"on_each_member's_sign": {"agree": 6, "disagree": 0}, "on_each_pair's_order": {"agree": 14, "disagree": 0, "too_close_to_tell": 1}}, "RPA+rSE against CCSD(T)-corrected": {"on_each_member's_sign": {"agree": 6, "disagree": 0}, "on_each_pair's_order": {"agree": 15, "disagree": 0}, "mean_difference": 0.00667, "mean_absolute_difference_as_percent_of_the_mean_size": 3.9, "mean_absolute_difference_in_changes_between_members_as_percent_of_their_mean_size": 8.4}, "RPA against CCSD(T)-corrected": {"on_each_member's_sign": {"agree": 6, "disagree": 0}, "on_each_pair's_order": {"agree": 15, "disagree": 0}, "mean_difference": 0.137, "mean_absolute_difference_as_percent_of_the_mean_size": 11.5, "mean_absolute_difference_in_changes_between_members_as_percent_of_their_mean_size": 8.5}, "r²SCAN+rVV10 against CCSD(T)-corrected": {"on_each_member's_sign": {"agree": 6, "disagree": 0}, "on_each_pair's_order": {"agree": 15, "disagree": 0}, "mean_difference": -0.102, "mean_absolute_difference_as_percent_of_the_mean_size": 8.6, "mean_absolute_difference_in_changes_between_members_as_percent_of_their_mean_size": 7.5}, "rev-vdW-DF2 against CCSD(T)-corrected": {"on_each_member's_sign": {"agree": 6, "disagree": 0}, "on_each_pair's_order": {"agree": 15, "disagree": 0}, "mean_difference": 0.0733, "mean_absolute_difference_as_percent_of_the_mean_size": 6.2, "mean_absolute_difference_in_changes_between_members_as_percent_of_their_mean_size": 6.9}, "RPBE-D3 against CCSD(T)-corrected": {"on_each_member's_sign": {"agree": 6, "disagree": 0}, "on_each_pair's_order": {"agree": 14, "disagree": 0, "too_close_to_tell": 1}, "mean_difference": 0.103, "mean_absolute_difference_as_percent_of_the_mean_size": 8.7, "mean_absolute_difference_in_changes_between_members_as_percent_of_their_mean_size": 15.2}, "HSE06-D3 against CCSD(T)-corrected": {"on_each_member's_sign": {"agree": 6, "disagree": 0}, "on_each_pair's_order": {"agree": 15, "disagree": 0}, "mean_difference": -0.187, "mean_absolute_difference_as_percent_of_the_mean_size": 15.7, "mean_absolute_difference_in_changes_between_members_as_percent_of_their_mean_size": 10.9}, "ωB97M-V against CCSD(T)-corrected": {"on_each_member's_sign": {"agree": 6, "disagree": 0}, "on_each_pair's_order": {"agree": 15, "disagree": 0}, "mean_difference": -0.0967, "mean_absolute_difference_as_percent_of_the_mean_size": 8.1, "mean_absolute_difference_in_changes_between_members_as_percent_of_their_mean_size": 5.0}}}]}